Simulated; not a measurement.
{"material": "amorphous Ge₃₀S₅₈.₈Te₁₁.₂", "family": "chalcogenide glasses", "design": {"Ge": 30, "As": 0, "Sb": 0, "Si": 0, "Ga": 0, "chalcogens": {"S": 84, "Te": 16}}, "nominal_atomic_percent": {"Ge": 30, "S": 58.8, "Te": 11.2}, "method": "One small cell of this glass, which a learned potential quenched from the melt. r²SCAN-D3 in the DFT code relaxed the atoms without spin, in a cell whose volume the potential had set, and HSE06 was run on the result. A gap lies between a cell's highest filled and lowest empty levels at Γ. The gap without tail states leaves about four orbitals per hundred atoms out of each band. The formation energy is from the elements' crystals, with no correction. The quench is many orders of magnitude faster than any real melt's, and the glass has no hydrogen or pores, so a deposited film may be denser or lighter. This composition may crystallise or unmix when it is really melted. In tests r²SCAN-D3 lowered the potential's resting cells by 20 to 75 meV/atom, so the potential's structures are approximate.", "check_against_measurements": "None of these values has been checked against measurements.", "atoms_in_the_cell": {"Ge": 24, "S": 47, "Te": 9}, "shows_crystalline_order": false, "formation_energy_ev_per_atom": -0.207, "r2scan_gap_ev": 0.784, "r2scan_gap_without_tail_states_ev": 1.759, "hse06_gap_ev": 1.303, "hse06_gap_without_tail_states_ev": 2.32, "relaxation": {"converged": true, "steps": 55, "energy_change_ev": -3.76, "largest_force_left_ev_per_angstrom": 0.05}, "structure_from_the_learned_potential": {"cubic_cell_side_angstrom": 13.555, "positions_angstrom": {"Ge": [[0.533, 5.059, 0.857], [11.381, 6.231, 0.142], [4.933, 2.114, 2.508], [2.001, 0.086, 3.29], [2.183, 3.086, 3.389], [9.579, 11.599, 9.87], [2.756, 7.931, 10.1], [5.422, 5.674, 9.33], [8.275, 3.811, 9.246], [7.104, 4.566, 2.158], [1.026, 12.79, 0.127], [0.677, 2.462, 12.191], [7.108, 0.63, 9.41], [0.114, 2.415, 9.227], [5.302, 12.293, 3.618], [11.056, 9.781, 8.049], [10.445, 1.428, 8.109], [2.038, 5.406, 8.23], [5.271, 11.979, 10.141], [8.615, 4.994, 12.496], [4.322, 2.777, 9.224], [7.812, 7.599, 0.817], [2.389, 11.085, 11.645], [11.154, 9.055, 4.926]], "S": [[8.966, 9.214, 4.523], [1.439, 5.134, 2.922], [2.007, 4.001, 13.119], [7.009, 6.542, 12.542], [13.46, 7.065, 0.061], [6.791, 2.471, 8.157], [11.707, 10.941, 9.843], [6.711, 6.719, 2.562], [0.938, 11.998, 2.24], [3.477, 12.902, 4.777], [4.96, 4.23, 10.919], [1.534, 8.821, 8.418], [4.176, 4.726, 7.617], [1.737, 1.452, 10.492], [10.263, 3.65, 8.238], [8.294, 3.113, 11.347], [0.733, 1.652, 4.283], [6.258, 0.334, 2.339], [2.763, 8.928, 12.107], [0.691, 3.761, 7.527], [3.137, 11.571, 9.602], [12.01, 10.638, 6.241], [2.873, 1.526, 1.685], [6.32, 12.493, 8.222], [12.383, 9.259, 3.078], [9.316, 0.467, 6.457], [7.595, 5.89, 8.888], [12.555, 0.742, 8.228], [3.179, 12.62, 13.068], [4.208, 3.116, 4.372], [13.358, 1.116, 0.192], [12.617, 3.398, 10.937], [0.227, 11.472, 12.075], [8.891, 10.372, 8.139], [1.6, 7.278, 7.038], [8.579, 11.168, 11.785], [11.438, 7.608, 8.338], [5.805, 0.347, 11.211], [6.79, 11.88, 5.175], [10.431, 6.036, 11.692], [9.362, 0.41, 9.936], [12.031, 4.207, 0.927], [9.999, 7.513, 1.369], [4.886, 7.835, 9.404], [1.846, 5.91, 10.374], [8.92, 4.055, 0.968], [5.416, 3.672, 0.992]], "Te": [[10.239, 3.73, 4.416], [11.338, 6.757, 6.084], [6.551, 9.874, 11.133], [6.971, 10.152, 0.851], [10.786, 1.043, 4.638], [7.499, 3.549, 4.538], [11.375, 11.192, 2.106], [8.849, 11.458, 3.688], [4.78, 10.011, 2.479]]}}, "structure_relaxed_by_dft": {"cubic_cell_side_angstrom": 13.555, "positions_angstrom": {"Ge": [[0.003, 4.564, 1.412], [10.916, 5.8, 0.766], [4.445, 1.774, 2.777], [1.602, 12.987, 3.106], [1.576, 2.392, 3.699], [10.469, 11.812, 9.205], [3.091, 8.026, 10.607], [5.625, 5.756, 9.424], [8.37, 3.734, 9.208], [6.556, 4.376, 2.368], [1.022, 12.639, 13.32], [0.526, 2.447, 12.168], [6.324, 0.854, 10.659], [0.373, 2.77, 9.237], [5.103, 11.914, 3.892], [11.364, 10.381, 6.759], [10.914, 1.566, 8.094], [2.391, 5.75, 8.483], [6.36, 11.486, 10.628], [8.343, 4.596, 12.74], [4.901, 2.571, 9.184], [7.461, 7.351, 0.989], [2.945, 11.064, 11.771], [11.016, 9.716, 3.568]], "S": [[8.853, 9.697, 4.142], [0.951, 4.489, 3.452], [1.554, 3.916, 13.51], [6.821, 6.195, 12.705], [12.962, 6.692, 1.048], [7.001, 2.49, 8.046], [12.513, 11.273, 8.452], [6.155, 6.552, 2.594], [0.687, 11.546, 1.717], [2.95, 12.24, 4.652], [5.213, 4.164, 10.869], [1.624, 8.932, 9.149], [4.389, 5.074, 7.654], [1.966, 1.872, 10.557], [10.472, 3.739, 8.461], [8.41, 2.852, 11.319], [0.12, 0.781, 4.165], [5.862, 0.128, 2.594], [3.102, 8.974, 12.616], [0.929, 4.292, 7.693], [4.191, 11.19, 9.951], [12.016, 11.286, 4.849], [2.387, 1.258, 1.841], [6.98, 12.945, 9.072], [11.123, 10.178, 1.408], [9.892, 0.806, 6.282], [7.823, 5.89, 9.007], [13.109, 1.365, 7.739], [3.247, 12.83, 13.129], [3.548, 2.394, 4.76], [13.164, 0.806, 13.393], [12.549, 3.4, 10.873], [0.721, 11.372, 11.523], [9.328, 11.032, 7.471], [2.224, 7.805, 7.546], [9.865, 10.923, 11.19], [11.37, 8.14, 6.696], [6.429, 12.881, 12.37], [6.274, 11.811, 5.672], [10.263, 5.667, 12.226], [10.337, 0.389, 9.882], [11.527, 3.681, 1.384], [9.522, 7.038, 1.935], [5.187, 7.917, 9.796], [2.239, 5.962, 10.68], [8.352, 3.603, 1.187], [4.766, 3.454, 1.371]], "Te": [[9.247, 4.576, 5.02], [12.168, 7.566, 4.478], [8.029, 9.464, 10.74], [6.785, 9.826, 0.597], [10.64, 2.287, 4.527], [6.72, 3.614, 4.816], [10.347, 12.457, 1.604], [8.318, 12.027, 3.79], [4.652, 9.915, 2.301]]}}, "run_times": ["a learned potential's quench at 0.5 K/ps in LAMMPS, 4 melts to a run, 4 runs (400 to 401 atoms): 5,592 to 7,645 s each on 4 vCPUs (AMD EPYC).", "a learned potential's quench of 6 small cells in LAMMPS (80 atoms): 206 s on 4 vCPUs (AMD EPYC).", "r²SCAN-D3 relaxation, 6 runs (80 atoms): 102 to 468 s each on 16 vCPUs (AMD EPYC, Intel Xeon).", "r²SCAN-D3 single point, 6 runs (80 atoms): 7 to 22 s each on 16 vCPUs (AMD EPYC, Intel Xeon).", "HSE06 single point, 6 runs (80 atoms): 17 to 56 s each on 16 vCPUs (AMD EPYC, Intel Xeon)."]}